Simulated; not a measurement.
{"step": "CHCHCCHCCH* + O* → CHCCHCCHC* + OH*", "face": "Rh(100)", "method": "r²SCAN+rVV10 single points in two plane-wave PAW programs, our DFT code and VASP 6.6.1 (at 600 eV, mostly on its GW or hard potentials, with real-space projectors and from a rough start in RPBE), on a saddle and the minima on its two sides, as rev-vdW-DF2 made them from a learned potential's path. They share the slab of 80 atoms, the k-mesh and the smearing. Both values are without spin, so that they can be compared. rev-vdW-DF2 found no moment at the saddle, though r²SCAN may have a lower, magnetic state. The minima needn't be the lowest states of the reactants and products, and a star marks what is adsorbed. This tests the programs, and says nothing of the functional's own error.", "bonded": {"before": "C to 2 Rh (×5); C to 1 Rh; O to 2 Rh", "top": "C to 2 Rh (×4); C to 1 Rh (×2); O to 2 Rh", "after": "C to 2 Rh (×5); C to 1 Rh; O to 2 Rh"}, "top_above_the_minimum_before_it_eV": {"our DFT code": 0.691, "VASP": 0.687, "difference": "0.004 eV, 0.6% of their mean size"}, "top_above_the_minimum_after_it_eV": {"our DFT code": 0.47, "VASP": 0.466, "difference": "0.004 eV, 0.9% of their mean size"}, "run_times": ["r²SCAN+rVV10 single point on a slab in our DFT code, with a search for lower electronic states, 3 runs (91 atoms): 186 to 769 s each on 16 vCPUs (AMD EPYC, Intel Xeon)."]}